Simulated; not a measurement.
{"formula": "Zr5BiP2", "space_group": "I4/mcm", "property": "Bader charges", "method": {"name": "r²SCAN, with Bader's analysis of the density", "program": "our DFT code", "known_error": "In our tests on over 100 crystals, our DFT code's and VASP's mean charges of an element differed by 0.01 e in the median, and by about 0.3 e at most, in perchlorates, where our DFT code's match a calculation with all the electrons."}, "notes": ["Sites are numbered by element in the order of the structure's list, and are given only where an element's atoms differ by 0.05 e or more.", "A Bader charge is not an oxidation state: in a salt it's usually smaller, and in an alloy it also counts how the atoms share the space.", "Our own script averages the atoms' charges, and gives any maximum of the density on a bond between two like atoms of a non-metal or metalloid to those atoms.", "Electrons between the atoms, as in an electride, count as an atom's unless the density has a maximum there.", "The values leave out spin–orbit coupling."], "values": {"mean_charges_e": {"Zr": 1.09, "Bi": -1.72, "P": -1.87}, "charges_of_unlike_sites_e": {"Zr1": 1.04, "Zr2": 1.1}, "mean_basin_volumes_Å3": {"Zr": 17.0, "Bi": 31.9, "P": 21.2}}, "structure": {"cell": {"a": 7.083, "c": 12.721}, "sites": [["Zr", "4c", 0, 0, 0], ["Zr", "16l", 0.156, 0.656, 0.1366], ["Bi", "4a", 0, 0, 0.25], ["P", "8h", 0.3565, 0.8565, 0]], "relaxed_in": "r²SCAN", "starting_structure": "a guess, made by putting other elements into another crystal's structure, and relaxing or resizing it with learned potentials"}, "ground_state": {"method": "r²SCAN", "program": "our DFT code", "energy_above_hull_meV_per_atom": 0, "magnetic_order": "none"}, "run_times": {"this_property": ["Our DFT code, r²SCAN single point with Bader charges (16 atoms, 288 k-points): 40 s on 4 vCPUs (AMD EPYC)."]}}